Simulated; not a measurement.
{"reaction": "SiH2Cl2 + SiHCl3 → SiH2ClSiCl3 + HCl", "what": "Silylation in the gas: the SiCl3 of SiHCl3 takes the place of Cl on Si, and that leaves with its H.", "about": "One reaction of two uncharged molecules in the gas. The first is a precursor for atomic layer or chemical vapour deposition, a fragment of one or the product of its earlier exchanges, and the other a co-reactant, etchant, by-product or radical that it may meet. Such reactions run where doses overlap, and are only analogues of those on a surface. The reaction was listed by rule, so the same pair may react faster in another way, and its molecules may never have been made. Each is taken as a monomer, though some, such as BH3 and many of Al's, dimerise. Formulas show which atoms are joined, and no multiple bonds.", "method": {"program": "PySCF 2.15.1, in Gaussian basis sets with density fitting. Elements beyond Kr have scalar-relativistic core potentials, and lighter ones no relativity.", "search": "The learned potential OrbMol-v2 searched each molecule's shapes, conformers and spins. It sought the path from random guesses with the bonds half made, and by drawing the free molecules together, and followed each saddle down on both sides. Isomers of one complex are taken to interconvert freely.", "structures": "The lowest few forms of each molecule and the lowest path's saddles were relaxed in ωB97X-D3(BJ), in def2-TZVP with def2-SVP on C and H. So were that path's intermediates, and the reactants' complex and the deepest one where the potential binds them by over 34 kJ/mol, in one whole spin. That functional also gave the harmonic vibrations (by finite differences), the dipoles, the Mayer bond orders and the Hirshfeld charges, whose free atoms are spherical, spin-restricted Hartree–Fock ones.", "energies": "Single points on those structures in def2-TZVPD, with no counterpoise correction. ωB97M-V is the main method, and each molecule has the spin that is lowest in it. Open shells are unrestricted, and so is a singlet saddle, pair's complex or molecule with a partly filled d shell, where ωB97X-D3(BJ) finds that lower. Those states were tested for stability only in that functional, from which the others start. The d⁰ molecules of Cr, Ru and Os were tested too, unless a doubt says otherwise, but are taken as open shells only where all four functionals prefer that by 8 kJ/mol or more, since exact exchange favours it. Other singlet molecules are restricted and untested. r²SCAN has no exact exchange, and usually puts barriers too low. Spin–orbit coupling is left out, but for the levels of free O, OH and halogen atoms, which are from separate first-order PBE0 runs in our DFT code.", "CCSD(T)": "On restricted Hartree–Fock orbitals with a frozen core, in def2-TZVPP, plus MP2's change on going to def2-QZVPP. It isn't extrapolated to a complete basis. Transition metals' outer s and p shells, and the d shells of Ga to Br and In to I, are correlated in these valence bases with no counterpoise correction, which overbinds their saddles and complexes (by up to 26 kJ/mol, or 39%, in a few tests in MP2).", "thermal_terms": "Ideal gases at 1 bar, of rigid rotors with unscaled harmonic vibrations, each in one conformer. The entropy of modes under about 100 cm⁻¹ is damped by Grimme's formula. All the methods share these terms.", "rates": "Transition-state theory from the free reactants over each saddle, with Eckart's tunnelling. That is in series with their meeting, as hard spheres 5 Å across, and with the products' parting, by detailed balance with such a meeting (or for a single product, with its falling apart at kT/h). They're forward rates, in the limit of high pressure, with any complex in a steady state. An error of 10 kJ/mol changes one eightfold at 300 °C. The shared entropies' error can be tenfold too, and isn't in the spread."}, "known_errors": ["Against measurements on small molecules, ωB97M-V missed three of our five marks. Its reaction enthalpies are off by 7 kJ/mol on average (8%) in 27 cases with no transition metal, which passed, and by 20 (24%) in 14 with one, which missed. Its 16 rates of abstraction are off threefold on average, which passed. Its 12 other rates are off twentyfold, and their changes between like cases by 106%, which missed. The worst are its only two of transition metals: Ti(NMe2)4 with NH3 is ten million times too slow, for no known reason, and Fe(CO)4 with H2, which changes spin, 20,000 times too fast. Its 20 activation energies are off by 7 kJ/mol (42%), which missed. In that order CCSD(T), which lacks that Ti case, is off by 6%, 16%, elevenfold, eightfold and 21%. Four more cases have no calculated rate. Nearly all the rates are of silanes and germanes, and none is of Mo, W, Ru, Rh or Ir, nor of an exchange between centres, a silylation, an addition to an oxo or a transfer of O.", "In 47 random cases with a rate, most of them small, a separate search from other random starts gave one over ten times higher in 1 (2%), by 300,000 times, and over ten times lower in 2.", "DFT refines only the potential's lowest saddle for a stage, unless that fails. "], "molecules": {"SiH2Cl2": {"spin": "singlet", "reacting_bonds": ["Si–Cl 2.04 Å, order 1.18"], "charges_e": ["Si +0.35"], "dipole_D": 1.23, "symmetry_number": 2}, "SiHCl3": {"spin": "singlet", "reacting_bonds": ["H–Si 1.47 Å, order 0.94"], "dipole_D": 0.83, "symmetry_number": 3}, "SiH2ClSiCl3": {"spin": "singlet", "reacting_bonds": ["Si–Si 2.32 Å, order 0.91"], "charges_e": ["Si +0.25"], "dipole_D": 1.32, "symmetry_number": 1}, "HCl": {"spin": "singlet", "reacting_bonds": ["H–Cl 1.28 Å, order 0.99"], "dipole_D": 1.26, "symmetry_number": 1}}, "reaction_enthalpy_at_298_K_kJ_mol": {"ωB97M-V": 101.2, "PW6B95-D3(BJ)": 94.3, "PBE0-D3(BJ)": 86.1, "r²SCAN-D4": 95.9, "CCSD(T)": 97.5, "range": "15.1 kJ/mol, 16% of their mean size", "signs": "agree"}, "of_which_zero_point_kJ_mol": -7.7, "reaction_entropy_at_298_K_J_mol_K": -8.4, "ωB97M-V_reaction_free_energy_at_1_bar_kJ_mol": {"100 °C": 105.0, "200 °C": 106.7, "300 °C": 108.3, "400 °C": 110.0}, "paths": [{"whole_spin": "singlet", "tries": 192, "path": "The lowest found. A lower one may exist.", "stages": [{"saddle_between": "the reactants' complex and the products' complex, by descents in DFT", "imaginary_mode_cm-1": "1000i", "enthalpy_over_the_free_reactants_at_298_K_kJ_mol": {"ωB97M-V": 262.6, "PW6B95-D3(BJ)": 244.3, "PBE0-D3(BJ)": 230.0, "r²SCAN-D4": 232.9, "CCSD(T)": 269.1, "range": "39.1 kJ/mol, 16% of their mean size", "signs": "agree"}, "of_which_zero_point_kJ_mol": -5.6, "entropy_at_298_K_J_mol_K": -160.1, "parting": ["Si–Cl 2.50 Å, order 0.54", "H–Si 1.75 Å, order 0.35"], "forming": ["Si–Si 2.65 Å, order 0.48", "H–Cl 1.69 Å, order 0.30"], "other_bonds_between_the_two": ["Si–H 1.69 Å, order 0.27", "Cl–Si 3.41 Å, order 0.12"], "charge_on_the_first_reactants_atoms_e": -0.14, "structure_Å": "Cl 0.00 0.00 0.00; Si 1.71 0.59 1.05; H 2.13 -0.68 1.65; H 2.40 1.39 0.04; Cl 3.33 1.61 2.65; Cl -1.30 0.54 3.09; Si -0.05 1.98 2.45; H 1.66 1.63 2.38; Cl 0.41 3.16 4.03; Cl -0.83 3.15 1.01"}]}], "rates": {"°C": [100, 200, 300, 400], "log10_rate_constant_cm3_per_molecule_and_s": {"ωB97M-V": [-51.3, -43.6, -38.4, -34.8], "PW6B95-D3(BJ)": [-48.8, -41.5, -36.8, -33.4], "PBE0-D3(BJ)": [-46.8, -40.0, -35.5, -32.3], "r²SCAN-D4": [-47.2, -40.3, -35.7, -32.5], "CCSD(T)": [-52.2, -44.3, -39.0, -35.3], "range": [5.4, 4.3, 3.5, 3.0]}, "ωB97M-V_log10_chance_per_collision": [-41.8, -34.1, -29.0, -25.4], "ωB97M-V_limited_at_300_°C_by": "a saddle", "ωB97M-V_tunnelling_factor_at_the_highest_saddle": [2.0, 1.5, 1.3, 1.2]}, "run_times": ["search over shapes, conformers and spins, with the learned potential OrbMol-v2, 4 runs (2 to 8 atoms): 10 to 15 s each on 4 vCPUs (AMD EPYC, Intel Xeon).", "ωB97X-D3(BJ) relaxations and vibrations, and single points in four functionals, in PySCF, 2 runs (2 to 5 atoms): 8 to 66 s each on 4 vCPUs (AMD EPYC).", "ωB97X-D3(BJ) relaxations and vibrations, and single points in four functionals, in PySCF, 2 runs (5 to 8 atoms): 83 to 303 s each on 8 vCPUs (AMD EPYC, Intel Xeon).", "search for a reaction's path, with the learned potential OrbMol-v2, 2 runs (10 atoms): 222 to 663 s each on 16 vCPUs (AMD EPYC).", "ωB97X-D3(BJ) saddle search and vibrations, and single points in four functionals, in PySCF (10 atoms): 1,509 s on 8 vCPUs (Intel Xeon).", "CCSD(T) in a triple-zeta basis, and MP2 in that and a quadruple-zeta one, in PySCF (10 atoms): 1,107 s on 16 vCPUs (AMD EPYC).", "CCSD(T) in a triple-zeta basis, and MP2 in that and a quadruple-zeta one, in PySCF, 3 runs (2 to 5 atoms): 4 to 143 s each on 4 vCPUs (AMD EPYC).", "CCSD(T) in a triple-zeta basis, and MP2 in that and a quadruple-zeta one, in PySCF (8 atoms): 461 s on 8 vCPUs (AMD EPYC)."]}